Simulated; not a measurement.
{"property": "local vibrational modes of a defect", "host": "silicon", "formula": "Si", "defect": "S on a site of Si paired with an interstitial O", "symbol": "S_Si–O_i", "charge": "+1", "space_group_of_the_host": "Fd-3m", "series": ["Local modes of an interstitial O paired with another defect, in silicon", "Local modes of S_Si–O_i in silicon, by charge", "Local modes of S_Si–O_i(+1) across hosts"], "method": "Every value is calculated by DFT, and not measured, in the plane-wave PAW program VASP 6.6.1, and is in the meta-GGA r²SCAN unless it's under another method's name. The cell has 216 sites, on the lattice of r²SCAN in our DFT code, with one mean-value k-point, a cutoff of 500 eV and the PAW files O_GW_new, S_GW and Si. Its charge has a uniform background, and its forces no correction for that. Each run began with a rough one in PBEsol, from neutral atoms, whose mismatch in charge can set off a BRMIX warning there. The form and spin that it starts from were the lowest at this charge in HSE06, in a search of many sites, shapes and spins in our DFT code, on an earlier build, in which this charge is stable for some Fermi levels. That leaves out states whose carrier spreads into the host's bands. Such a search misses a lower form in about 4% of cases. r²SCAN relaxed that start, and moved each light atom (O#1 and S#2) by ±0.02 Å along three axes. The other force constants began as the perfect supercell's in r²SCAN, with guessed springs for new bonds. Those that a local mode needs were then calculated, by further moves along it, until at least 95% of it lay along calculated moves. That analysis is by our own code. To compare methods, r²SCAN, the screened hybrid HSE06 and the GGAs PBEsol and RPBE were each set to relax the defect in a cell of 64 sites with one k-point, and to move it there along the highest of those modes, up to three (only the highest of a degenerate set), allowing for a small change in their shape. All keep that one lattice. Each method's own would change its values. There is no dispersion term, spin–orbit coupling, temperature or zero-point expansion of the lattice.", "lab_check": "For modes of heavier atoms, r²SCAN passed a check against 45 measured lines in semiconductors, with none in an oxide. It found no mode for one. Its harmonic values of the rest were 2.0% off on average and 9% at worst, and its changes between defects in one host were 8% off, with the right sign in 269 of the 270 that were over 3%. HSE06 was about 2% off, and PBEsol and RPBE 3 to 4% too low. Over both H and heavier atoms, 45 isotope shifts were 4.6% off. Most of the measured lines were read in abstracts, reviews and tables, and no mode in a gap of the host's bands was among them.", "known_error": "In four defects in silicon, a 2×2×2 k-mesh changed the local modes in this cell by at most 1.3%. But it changed the two of H beside Pt by 6% and 25%, and H beside Ag didn't converge on it, so a defect with a deep level and a soft bond can be much further off. Harder PAW files at 950 eV changed 115 defects' modes by 0.5% on average and 7% at most. Moving every atom changed three defects' by at most 0.2%. A mode near a band's edge can count as local in one cell and not in another, and one can be missed if it's weakly localised, above all in a gap, or if it lies mostly on a displaced neighbour. Under 1,000 cm⁻¹ HSE06's values, which come from its forces, are now and then rough. ", "definitions": "A local mode here lies outside the perfect crystal's phonon bands (over 1% above their top, or in a gap and 2.5% clear of them), and has at least 30% of its kinetic energy on the light atoms and their neighbours. The defect's other atoms may have modes of their own, which are given apart, and only where they were calculated and lie over 2% above the bands. The point group is that of the atoms within about 3 Å of the defect, to 0.05 Å. Modes that it makes degenerate are given as one, at their mean, since the cell's shape and its k-points can split them, and can lower the point group too. Wavenumbers are harmonic unless they're called anharmonic, and are for each element's commonest isotope. Whether a mode shows in infrared absorption or Raman scattering isn't calculated. A light atom's force constants and own wavenumbers are with every other atom held, along its three principal axes, and aren't lines of a spectrum. Its quartiles are those of the wavenumbers among which its kinetic energy along that axis is shared once all atoms move. Inside the host's bands these are rough, since they rest mostly on the perfect crystal's force constants, and are no sharp lines. A small v is a vacancy.", "notes": ["PBEsol has no values, as by our test it relaxed to another structure, or put the unpaired electrons elsewhere.", "RPBE has no values, as by our test it relaxed to another structure, or put the unpaired electrons elsewhere."], "structure_in_r²SCAN": {"shape": "One O lies between the sites, with 2 Si at 1.60 to 1.64 Å. One S lies 0.34 Å from a 4-fold site of Si, with 4 Si at 2.26 to 2.91 Å and 1 O at 2.81 Å. Those two atoms are 2.81 Å apart. Of the host's other atoms, these have drawn apart: Si–Si from 2.36 to 3.14 Å.", "point_group": "C1", "atoms_Å": {"O#1": "0.000 0.000 0.000", "S#2": "-1.887 -0.155 2.073", "Si#3": "-0.694 1.252 0.725", "Si#4": "1.046 -0.622 -1.102", "Si#5": "-3.272 1.121 3.317", "Si#6": "-0.453 -1.671 3.217", "Si#7": "-3.352 -1.884 0.251"}, "largest_force_left_eV/Å": 0.008}, "electrons_in_r²SCAN": {"net_spin_μB": 1, "moments_in_the_atoms'_spheres_μB": {"Si#7": 0.2}, "least_gap_within_one_spin_at_the_k_point_eV": 0.6, "energies_of_other_net_spins_above_it_unrelaxed_with_64_sites_and_one_k_point_eV": {"3 μB": 1.38}}, "top_of_the_host's_phonon_bands_in_r²SCAN": "519 cm⁻¹, from the force constants of a perfect cell of 216 sites.", "local_modes": [{"r²SCAN_wavenumber_cm⁻¹": 1102, "degeneracy": 1, "lies": "112% above the host's phonon bands", "motion": "O#1 moves to and fro between Si#3 and Si#4, lengthening one distance as it shortens the other: an asymmetric stretch.", "shares_of_its_kinetic_energy": {"O#1": 0.79, "Si#3": 0.13, "Si#4": 0.07}, "moves_for_a_longest_of_1": {"O#1": "0.54 -0.62 -0.57", "Si#3": "-0.13 0.25 0.14", "Si#4": "-0.15 0.08 0.15"}, "changes_of_bonds_with_those_moves": {"O#1–Si#3": 1.29, "O#1–Si#4": -1.19, "O#1–S#2": 0.77}, "direction_of_O#1's_move": "3° from a ⟨111⟩ direction", "isotopes_in_r²SCAN": [{"change": "¹⁸O in place of ¹⁶O at O#1", "wavenumber_cm⁻¹": 1053, "shift_cm⁻¹": -49.7}], "by_method_with_64_sites_and_one_k_point_cm⁻¹": {"r²SCAN": 1114, "HSE06": 1128}, "methods'_range_as_%_of_their_mean": 1.2}, {"r²SCAN_wavenumber_cm⁻¹": 643, "degeneracy": 1, "lies": "24% above the host's phonon bands", "motion": "It mainly stretches Si#4–O#1.", "shares_of_its_kinetic_energy": {"Si#4": 0.44, "Si#3": 0.42, "O#1": 0.11}, "moves_for_a_longest_of_1": {"O#1": "-0.35 -0.42 0.37", "S#2": "0.04 -0.05 -0.02", "Si#3": "-0.38 0.80 0.42", "Si#4": "0.63 -0.37 -0.68"}, "changes_of_bonds_with_those_moves": {"O#1–Si#3": 0.99, "O#1–Si#4": 1.31, "O#1–S#2": -0.57}, "isotopes_in_r²SCAN": [{"change": "¹⁸O in place of ¹⁶O at O#1", "wavenumber_cm⁻¹": 639, "shift_cm⁻¹": -3.9}], "by_method_with_64_sites_and_one_k_point_cm⁻¹": {"r²SCAN": 648, "HSE06": 652}, "methods'_range_as_%_of_their_mean": 0.6}], "light_atoms_in_r²SCAN": [{"atom": "O#1", "neighbours_Å": {"Si#3": 1.604, "Si#4": 1.641}, "angle_between_them_°": 151, "principal_axes": [{"axis": "-0.55 0.61 0.57", "force_constant_eV/Å²": 57.4, "own_wavenumber_cm⁻¹": 988, "quartiles_cm⁻¹": [1100, 1100, 1100]}, {"axis": "-0.42 -0.79 0.45", "force_constant_eV/Å²": 4.9, "own_wavenumber_cm⁻¹": 289, "quartiles_cm⁻¹": [130, 220, 250]}, {"axis": "0.73 0.00 0.69", "force_constant_eV/Å²": 1.72, "own_wavenumber_cm⁻¹": 171, "quartiles_cm⁻¹": [80, 120, 230]}]}, {"atom": "S#2", "neighbours_Å": {"Si#5": 2.257, "Si#3": 2.284, "Si#6": 2.38, "O#1": 2.807}, "principal_axes": [{"axis": "-0.73 0.12 0.67", "force_constant_eV/Å²": 13.0, "own_wavenumber_cm⁻¹": 333, "quartiles_cm⁻¹": [210, 350, 400]}, {"axis": "0.21 -0.89 0.40", "force_constant_eV/Å²": 8.14, "own_wavenumber_cm⁻¹": 263, "quartiles_cm⁻¹": [170, 270, 320]}, {"axis": "0.65 0.43 0.63", "force_constant_eV/Å²": 3.76, "own_wavenumber_cm⁻¹": 179, "quartiles_cm⁻¹": [130, 140, 200]}]}], "bonds_by_method_with_64_sites_and_one_k_point_Å": {"mean from O#1 to Si#3 and Si#4": {"r²SCAN": 1.62, "HSE06": 1.616}, "mean from S#2 to Si#5 and Si#3": {"r²SCAN": 2.282, "HSE06": 2.275}}, "host_crystal": {"primitive_cell_Å": ["0.0000 2.7221 -2.7221", "-2.7221 -2.7221 0.0000", "0.0000 2.7221 2.7221"], "supercell_matrices": {"216 sites": [[-3, -6, -3], [-3, 0, 3], [-3, 0, -3]], "64 sites": [[-2, -4, -2], [-2, 0, 2], [-2, 0, -2]]}}, "run_times": ["r²SCAN relaxation, force constants and local modes, in VASP, in the main cell (217 atoms): 18,056 s on 32 vCPUs (Intel Xeon).", "r²SCAN relaxation and displacements, in VASP, in the small cell (65 atoms): 433 s on 16 vCPUs (AMD EPYC).", "HSE06 relaxation and displacements, in VASP, in the small cell (65 atoms): 990 s on 32 vCPUs (AMD EPYC).", "PBEsol relaxation and displacements, in VASP, in the small cell (65 atoms): 421 s on 16 vCPUs (AMD EPYC).", "RPBE relaxation and displacements, in VASP, in the small cell (65 atoms): 375 s on 16 vCPUs (AMD EPYC).", "r²SCAN single point at another spin, in VASP, in the small cell (65 atoms): 86 s on 16 vCPUs (AMD EPYC)."]}